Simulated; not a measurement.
{"step": "NH3* → NH2* + H*", "face": "Ir(211)", "method": "r²SCAN+rVV10 single points in two plane-wave PAW programs, our DFT code and VASP 6.6.1 (at 600 eV, mostly on its GW or hard potentials, with real-space projectors and from a rough start in RPBE), on a saddle and the minima on its two sides, as rev-vdW-DF2 made them from a learned potential's path. They share the slab of 72 atoms, the k-mesh and the smearing. Both values are without spin, so that they can be compared. rev-vdW-DF2 found no moment at the saddle, though r²SCAN may have a lower, magnetic state. The minima needn't be the lowest states of the reactants and products, and a star marks what is adsorbed. This tests the programs, and says nothing of the functional's own error.", "bonded": {"before": "N to 1 Ir", "top": "N to 2 Ir; H to 1 Ir", "after": "N to 2 Ir; H to 2 Ir"}, "top_above_the_minimum_before_it_eV": {"our DFT code": 0.9, "VASP": 0.897, "difference": "0.003 eV, 0.3% of their mean size"}, "top_above_the_minimum_after_it_eV": {"our DFT code": 1.569, "VASP": 1.569, "difference": "0.000 eV, 0.0% of their mean size"}, "run_times": ["r²SCAN+rVV10 single point on a slab in our DFT code, with a search for lower electronic states, 3 runs (76 atoms): 178 to 565 s each on 16 vCPUs (Intel Xeon)."]}